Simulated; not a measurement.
{"series": "On the (10-14) face of a dichloride of the CdCl₂ type, a metal atom takes 1 dmpe", "what_changes": "the compound", "about": "These values are gathered from the members' own records, and the series may have further members that aren't given here. A pair of members is compared in the methods that have both. The methods disagree on it if two put it in opposite orders, each by more than any stated margin, and it's otherwise too close to tell if one is within that margin. Signs are counted likewise. A percentage is null where the mean size is within the margin. Agreement between methods doesn't show that they're right.", "quantities": [{"quantity": "the energy to take up the last ligand, in eV", "methods_and_checks": ["A model of a step in thermal atomic layer etching. Materials and reagents are varied systematically, so this pair needn't be a known or workable etch. Each value is the energy of its equation's right side less the left, so a large positive one is a very unfavourable step. What isn't in square brackets is a gas. Each gas is the one written molecule, though some would condense or form dimers, as those of Al and Ga do strongly. Plane-wave PAW DFT, with no zero-point terms. Learned potentials proposed the structures, r²SCAN+rVV10 converged them, and any other method is a single point on those. RPBE has no dispersion term, so can put a state that dispersion binds, as it does a large adsorbed molecule, far too high. This sort of step hasn't been checked against measurements on surfaces. With two or more ligands on the atom, one search alone can miss a far lower form. "], "members": [{"member": "MgCl₂", "note": "[surface] + dmpe → [Mg with 1 dmpe]. dmpe is 1,2-bis(dimethylphosphino)ethane.", "r²SCAN+rVV10": -1.85, "HSE06-D3(BJ)": -2.06, "rev-vdW-DF2": -1.68, "RPBE": -0.61, "ωB97M-V": -1.9}, {"member": "MnCl₂", "note": "[surface] + dmpe → [Mn with 1 dmpe]. dmpe is 1,2-bis(dimethylphosphino)ethane.", "r²SCAN+rVV10": -2.07, "HSE06-D3(BJ)": -2.21, "rev-vdW-DF2": -1.91, "RPBE": -0.71, "ωB97M-V": -2.09}, {"member": "NiCl₂", "note": "[surface] + dmpe → [Ni with 1 dmpe]. dmpe is 1,2-bis(dimethylphosphino)ethane.", "r²SCAN+rVV10": -2.76, "HSE06-D3(BJ)": -2.67, "rev-vdW-DF2": -2.68, "RPBE": -1.15, "ωB97M-V": -2.61}], "agreement": {"margin": 0.03, "all methods but RPBE": {"on_each_member's_sign": {"agree": 3, "disagree": 0}, "on_each_pair's_order": {"agree": 3, "disagree": 0}}, "all methods": {"on_each_member's_sign": {"agree": 3, "disagree": 0}, "on_each_pair's_order": {"agree": 3, "disagree": 0}}, "HSE06-D3(BJ) against r²SCAN+rVV10": {"on_each_member's_sign": {"agree": 3, "disagree": 0}, "on_each_pair's_order": {"agree": 3, "disagree": 0}, "mean_difference": -0.0867, "mean_absolute_difference_as_percent_of_the_mean_size": 6.6, "mean_absolute_difference_in_changes_between_members_as_percent_of_their_mean_size": 33.0}, "rev-vdW-DF2 against r²SCAN+rVV10": {"on_each_member's_sign": {"agree": 3, "disagree": 0}, "on_each_pair's_order": {"agree": 3, "disagree": 0}, "mean_difference": 0.137, "mean_absolute_difference_as_percent_of_the_mean_size": 6.1, "mean_absolute_difference_in_changes_between_members_as_percent_of_their_mean_size": 9.9}, "ωB97M-V against r²SCAN+rVV10": {"on_each_member's_sign": {"agree": 3, "disagree": 0}, "on_each_pair's_order": {"agree": 3, "disagree": 0}, "mean_difference": 0.0267, "mean_absolute_difference_as_percent_of_the_mean_size": 3.3, "mean_absolute_difference_in_changes_between_members_as_percent_of_their_mean_size": 22.0}, "RPBE against r²SCAN+rVV10": {"on_each_member's_sign": {"agree": 3, "disagree": 0}, "on_each_pair's_order": {"agree": 3, "disagree": 0}, "mean_difference": 1.4, "mean_absolute_difference_as_percent_of_the_mean_size": 63.0, "mean_absolute_difference_in_changes_between_members_as_percent_of_their_mean_size": 40.7}}}, {"quantity": "the energy for the atom to leave with its ligands, in eV", "methods_and_checks": ["A model of a step in thermal atomic layer etching. Materials and reagents are varied systematically, so this pair needn't be a known or workable etch. Each value is the energy of its equation's right side less the left, so a large positive one is a very unfavourable step. What isn't in square brackets is a gas. Each gas is the one written molecule, though some would condense or form dimers, as those of Al and Ga do strongly. Plane-wave PAW DFT, with no zero-point terms. Learned potentials proposed the structures, r²SCAN+rVV10 converged them, and any other method is a single point on those. RPBE has no dispersion term, so can put a state that dispersion binds, as it does a large adsorbed molecule, far too high. This sort of step hasn't been checked against measurements on surfaces. With two or more ligands on the atom, one search alone can miss a far lower form. "], "members": [{"member": "MgCl₂", "note": "[Mg with 1 dmpe] → [vacancy] + MgCl₂(dmpe).", "r²SCAN+rVV10": 3.35, "HSE06-D3(BJ)": 3.58, "rev-vdW-DF2": 3.08, "RPBE": 1.21, "ωB97M-V": 3.54}, {"member": "MnCl₂", "note": "[Mn with 1 dmpe] → [vacancy] + MnCl₂(dmpe).", "r²SCAN+rVV10": 2.97, "HSE06-D3(BJ)": 3.29, "rev-vdW-DF2": 2.47, "RPBE": 0.45, "ωB97M-V": 3.35}, {"member": "NiCl₂", "note": "[Ni with 1 dmpe] → [vacancy] + NiCl₂(dmpe). In r²SCAN+rVV10 another spin of NiCl₂(dmpe) lies within 0.3 eV, which the other methods didn't calculate and may prefer. The Ni ion's spin changes, on which methods differ much.", "r²SCAN+rVV10": 3.04, "HSE06-D3(BJ)": 3.31, "rev-vdW-DF2": 2.16, "RPBE": 0.06, "ωB97M-V": 3.59}], "agreement": {"margin": 0.03, "all methods but RPBE": {"on_each_member's_sign": {"agree": 3, "disagree": 0}, "on_each_pair's_order": {"agree": 1, "disagree": 2}}, "all methods": {"on_each_member's_sign": {"agree": 3, "disagree": 0}, "on_each_pair's_order": {"agree": 1, "disagree": 2}}, "HSE06-D3(BJ) against r²SCAN+rVV10": {"on_each_member's_sign": {"agree": 3, "disagree": 0}, "on_each_pair's_order": {"agree": 2, "disagree": 0, "too_close_to_tell": 1}, "mean_difference": 0.273, "mean_absolute_difference_as_percent_of_the_mean_size": 8.8, "mean_absolute_difference_in_changes_between_members_as_percent_of_their_mean_size": 23.7}, "rev-vdW-DF2 against r²SCAN+rVV10": {"on_each_member's_sign": {"agree": 3, "disagree": 0}, "on_each_pair's_order": {"agree": 2, "disagree": 1}, "mean_difference": -0.55, "mean_absolute_difference_as_percent_of_the_mean_size": 17.6, "mean_absolute_difference_in_changes_between_members_as_percent_of_their_mean_size": 160.5}, "ωB97M-V against r²SCAN+rVV10": {"on_each_member's_sign": {"agree": 3, "disagree": 0}, "on_each_pair's_order": {"agree": 2, "disagree": 1}, "mean_difference": 0.373, "mean_absolute_difference_as_percent_of_the_mean_size": 12.0, "mean_absolute_difference_in_changes_between_members_as_percent_of_their_mean_size": 94.7}, "RPBE against r²SCAN+rVV10": {"on_each_member's_sign": {"agree": 3, "disagree": 0}, "on_each_pair's_order": {"agree": 2, "disagree": 1}, "mean_difference": -2.55, "mean_absolute_difference_as_percent_of_the_mean_size": 81.6, "mean_absolute_difference_in_changes_between_members_as_percent_of_their_mean_size": 221.1}}}, {"quantity": "the energy of the whole removal from this site, in eV", "methods_and_checks": ["A model of a step in thermal atomic layer etching. Materials and reagents are varied systematically, so this pair needn't be a known or workable etch. Each value is the energy of its equation's right side less the left, so a large positive one is a very unfavourable step. What isn't in square brackets is a gas. Each gas is the one written molecule, though some would condense or form dimers, as those of Al and Ga do strongly. Plane-wave PAW DFT, with no zero-point terms. Learned potentials proposed the structures, r²SCAN+rVV10 converged them, and any other method is a single point on those. RPBE has no dispersion term, so can put a state that dispersion binds, as it does a large adsorbed molecule, far too high. This sort of step hasn't been checked against measurements on surfaces. With two or more ligands on the atom, one search alone can miss a far lower form. "], "members": [{"member": "MgCl₂", "note": "[surface] + dmpe → [vacancy] + MgCl₂(dmpe).", "r²SCAN+rVV10": 1.5, "HSE06-D3(BJ)": 1.52, "rev-vdW-DF2": 1.4, "RPBE": 0.61, "ωB97M-V": 1.64}, {"member": "MnCl₂", "note": "[surface] + dmpe → [vacancy] + MnCl₂(dmpe).", "r²SCAN+rVV10": 0.9, "HSE06-D3(BJ)": 1.08, "rev-vdW-DF2": 0.56, "RPBE": -0.26, "ωB97M-V": 1.26}, {"member": "NiCl₂", "note": "[surface] + dmpe → [vacancy] + NiCl₂(dmpe). In r²SCAN+rVV10 another spin of NiCl₂(dmpe) lies within 0.3 eV, which the other methods didn't calculate and may prefer. The Ni ion's spin changes, on which methods differ much.", "r²SCAN+rVV10": 0.28, "HSE06-D3(BJ)": 0.64, "rev-vdW-DF2": -0.52, "RPBE": -1.1, "ωB97M-V": 0.98}], "agreement": {"margin": 0.03, "all methods but RPBE": {"on_each_member's_sign": {"agree": 2, "disagree": 1}, "on_each_pair's_order": {"agree": 3, "disagree": 0}}, "all methods": {"on_each_member's_sign": {"agree": 1, "disagree": 2}, "on_each_pair's_order": {"agree": 3, "disagree": 0}}, "HSE06-D3(BJ) against r²SCAN+rVV10": {"on_each_member's_sign": {"agree": 3, "disagree": 0}, "on_each_pair's_order": {"agree": 3, "disagree": 0}, "mean_difference": 0.187, "mean_absolute_difference_as_percent_of_the_mean_size": 20.9, "mean_absolute_difference_in_changes_between_members_as_percent_of_their_mean_size": 27.9}, "rev-vdW-DF2 against r²SCAN+rVV10": {"on_each_member's_sign": {"agree": 2, "disagree": 1}, "on_each_pair's_order": {"agree": 3, "disagree": 0}, "mean_difference": -0.413, "mean_absolute_difference_as_percent_of_the_mean_size": 46.3, "mean_absolute_difference_in_changes_between_members_as_percent_of_their_mean_size": 57.4}, "ωB97M-V against r²SCAN+rVV10": {"on_each_member's_sign": {"agree": 3, "disagree": 0}, "on_each_pair's_order": {"agree": 3, "disagree": 0}, "mean_difference": 0.4, "mean_absolute_difference_as_percent_of_the_mean_size": 44.8, "mean_absolute_difference_in_changes_between_members_as_percent_of_their_mean_size": 45.9}, "RPBE against r²SCAN+rVV10": {"on_each_member's_sign": {"agree": 1, "disagree": 2}, "on_each_pair's_order": {"agree": 3, "disagree": 0}, "mean_difference": -1.14, "mean_absolute_difference_as_percent_of_the_mean_size": 128.0, "mean_absolute_difference_in_changes_between_members_as_percent_of_their_mean_size": 40.2}}}, {"quantity": "the energy of the whole removal from the bulk crystal, in eV", "methods_and_checks": ["A model of a step in thermal atomic layer etching. Materials and reagents are varied systematically, so this pair needn't be a known or workable etch. Each value is the energy of its equation's right side less the left, so a large positive one is a very unfavourable step. What isn't in square brackets is a gas. Each gas is the one written molecule, though some would condense or form dimers, as those of Al and Ga do strongly. Plane-wave PAW DFT, with no zero-point terms. Learned potentials proposed the structures, r²SCAN+rVV10 converged them, and any other method is a single point on those. RPBE has no dispersion term, so can put a state that dispersion binds, as it does a large adsorbed molecule, far too high. This sort of step hasn't been checked against measurements on surfaces. With two or more ligands on the atom, one search alone can miss a far lower form. "], "members": [{"member": "MgCl₂", "note": "[Mg's share of the crystal] + dmpe → MgCl₂(dmpe).", "r²SCAN+rVV10": 0.83, "HSE06-D3(BJ)": 0.83, "rev-vdW-DF2": 0.75, "RPBE": 0.15, "ωB97M-V": 0.95}, {"member": "MnCl₂", "note": "[Mn's share of the crystal] + dmpe → MnCl₂(dmpe).", "r²SCAN+rVV10": 0.38, "HSE06-D3(BJ)": 0.48, "rev-vdW-DF2": 0.14, "RPBE": -0.47, "ωB97M-V": 0.64}, {"member": "NiCl₂", "note": "[Ni's share of the crystal] + dmpe → NiCl₂(dmpe). In r²SCAN+rVV10 another spin of NiCl₂(dmpe) lies within 0.3 eV, which the other methods didn't calculate and may prefer. The Ni ion's spin changes, on which methods differ much.", "r²SCAN+rVV10": -0.53, "HSE06-D3(BJ)": -0.1, "rev-vdW-DF2": -1.24, "RPBE": -1.6, "ωB97M-V": 0.14}], "agreement": {"margin": 0.03, "all methods but RPBE": {"on_each_member's_sign": {"agree": 2, "disagree": 1}, "on_each_pair's_order": {"agree": 3, "disagree": 0}}, "all methods": {"on_each_member's_sign": {"agree": 1, "disagree": 2}, "on_each_pair's_order": {"agree": 3, "disagree": 0}}, "HSE06-D3(BJ) against r²SCAN+rVV10": {"on_each_member's_sign": {"agree": 3, "disagree": 0}, "on_each_pair's_order": {"agree": 3, "disagree": 0}, "mean_difference": 0.177, "mean_absolute_difference_as_percent_of_the_mean_size": 30.5, "mean_absolute_difference_in_changes_between_members_as_percent_of_their_mean_size": 31.6}, "rev-vdW-DF2 against r²SCAN+rVV10": {"on_each_member's_sign": {"agree": 3, "disagree": 0}, "on_each_pair's_order": {"agree": 3, "disagree": 0}, "mean_difference": -0.343, "mean_absolute_difference_as_percent_of_the_mean_size": 59.2, "mean_absolute_difference_in_changes_between_members_as_percent_of_their_mean_size": 46.3}, "ωB97M-V against r²SCAN+rVV10": {"on_each_member's_sign": {"agree": 2, "disagree": 1}, "on_each_pair's_order": {"agree": 3, "disagree": 0}, "mean_difference": 0.35, "mean_absolute_difference_as_percent_of_the_mean_size": 60.3, "mean_absolute_difference_in_changes_between_members_as_percent_of_their_mean_size": 40.4}, "RPBE against r²SCAN+rVV10": {"on_each_member's_sign": {"agree": 2, "disagree": 1}, "on_each_pair's_order": {"agree": 3, "disagree": 0}, "mean_difference": -0.867, "mean_absolute_difference_as_percent_of_the_mean_size": 149.4, "mean_absolute_difference_in_changes_between_members_as_percent_of_their_mean_size": 28.7}}}]}